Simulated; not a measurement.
{"material": "Pm-3m ScAl₃(110) on I-42d AgAlTe₂(101)", "family": "metals on semiconductors and insulators", "design": {"substrate": "AgAlTe2", "film": "ScAl3", "fit": 1}, "method": "One abrupt interface between two stoichiometric slabs in vacuum, at 0 K, with the film strained to the substrate. Indices are on the axes of each space group's standard setting. Each crystal was relaxed beforehand in r²SCAN+rVV10 in VASP. The learned potential PET-MAD ranked its faces and endings, and with D3 chose the arrangement, and but for magnetic metals and some other magnets set the film's thinning and inner displacements and each slab's far face, which DFT holds as they are. r²SCAN+rVV10 in our DFT code (PAW, 480 eV, dipole correction) relaxed up to 6 Å on each side of the interface, and the same atoms of each slab alone, for up to three pairs of endings. The values are those of the pair with the highest work of separation less the cost of its two cuts, which is the potential's less what the bare slabs gain in DFT. Band edges are those of the unstrained bulk crystals in HSE06, plus any spin–orbit shift from r²SCAN in VASP, lined up by the atoms' potentials in each slab's middle, and followed to the interface along any field there.", "check_against_measurements": {"summary": "The barriers were compared with published measurements on 249 pairs, whatever face was measured and with a pair's two barriers related by its measured gap, and were 0.45 eV off for electrons and 0.53 for holes (root mean square), with the largest misses on wide gaps. Their differences between two substrates under one metal beat predicting none, though for electrons only narrowly without the gaps of over 5 eV, but those between two metals on one substrate didn't: they were 0.44 eV off against 0.38, though 70% of those measured at 0.2 eV or more had the right sign. The works were compared with those of 62 pairs, mostly from liquid drops on ceramics or glass and then raised by 28% (the median by which the solid metals' calculated surface energies exceed their liquids' measured surface tensions), and were 0.76 J/m² too high on average, most of all on nitrides, SiC and diamond, and their differences were worse than predicting none (1.04 against 0.54 J/m²). The dipole is unchecked. Where two metals' barriers were calculated to differ by 0.65 eV or more, the measured difference was typically a third of that, so a ranking of metals is the calculation's, and may not hold in real contacts. The 25 electron barriers that were calculated at 0.6 eV or less, with 1.5 eV or more for holes, were 0.5 eV too low on average. About a fifth of the library was added after this comparison: most of its magnets, ordered alloys and semimetals, every crystal of over 24 atoms, and those with Pr, Nd or a noble gas. Eleven electron barriers with those metals, seven of them Cr's, were then 0.77 eV off, or 0.43 without Cr on BN, which was 2.2 eV too low. Three more were stopped unfinished.", "properties": {"electron barrier": {"bar": "missed, with an error in a change of substrate of 0.63 eV, against a bar of 0.40 and 1.31 for predicting no change", "least_change_taken_as_resolved": "0.65 eV"}, "hole barrier": {"bar": "missed, with an error in a change of substrate of 0.80 eV, against a bar of 0.40 and 1.71 for predicting no change", "least_change_taken_as_resolved": "0.8 eV"}}, "failed": {"a barrier's change between two metals on one substrate": "an error of 0.44 eV, against a bar of 0.40 and 0.38 for predicting no change", "work of separation": "an error in a change of 1.04 J/m², against a bar of 0.45 and 0.54 for predicting no change"}}, "known_limit": "Against measurements of liquid metals on crystals with a gap, this method's works of separation did worse than predicting no change. They are those of ideal, clean faces, and can be many times the measured ones, above all on diamond, SiC and nitrides. Our DFT code often warns that a k-mesh, which is shifted off Γ, lacks the crystal's symmetry. For 107 bulk crystals with that warning, the HSE06 gaps were within 0.1 eV of VASP's. Its effect on the slabs is untested.", "warnings": ["Nothing tests whether the two crystals would react, or whether this interface could be grown. Other faces, endings or oxygen contents can give very different values."], "caution": "Some of these results are doubtful; see the notes after them.", "substrate": {"formula": "AgAlTe2", "space_group": "I-42d", "lattice_lengths_A": [6.338, 6.338, 12.03], "face": "(101)", "cells_in_the_ending": 1, "outer_planes_before_relaxing": "Ag, Te at 0.7 Å, Ag at 1.4 Å, Te at 2.2 Å", "hse06_gap_eV": 1.96, "r2scan_rvv10_gap_without_spin_orbit_coupling_eV": 1.71, "spin_orbit_coupling_included": true, "bare_ionisation_energy_eV": 5.44, "bare_electron_affinity_eV": 3.47}, "film": {"formula": "ScAl3", "space_group": "Pm-3m", "lattice_lengths_A": [4.079, 4.079, 4.079], "face": "(110)", "cells_in_the_ending": 1, "outer_planes_before_relaxing": "ScAl, Al₂ at 1.4 Å, ScAl at 2.9 Å", "note": "The lattice lengths are the unstrained crystal's, and the bare levels the strained film's.", "bare_work_function_eV": 3.44}, "fit": "6 cells of ScAl₃(110) on 3 of AgAlTe₂(101), with [2-2-1] along [1-3-1], in 129.3 Å² and 192 atoms; the film is strained by −3.8% and −4.9% in the plane and +2.7% along its normal", "values": {"electron_barrier_eV": 0.84, "hole_barrier_eV": 1.13, "work_of_separation_J_per_m2": 1.33, "shortest_distance_across_A": 2.55, "interface_dipole_eV": -0.87}, "standard_errors": {}, "definitions": {"electron_barrier_eV": "The substrate's conduction edge less the Fermi level.", "hole_barrier_eV": "The Fermi level less the substrate's valence edge.", "work_of_separation_J_per_m2": "The energy to part the interface into two relaxed slabs, with the film still strained.", "shortest_distance_across_A": "The shortest distance between an atom of the substrate and one of the film.", "interface_dipole_eV": "How far joining raises the film's levels against the substrate's, from where a common vacuum level puts them."}, "search": ["the learned potential PET-MAD, with D3's dispersion, relaxed 64 placings of 4 pairs of endings, and has a work of separation of 1.49 J/m² for this one", "AgAlTe₂ ends, before relaxing and in one cell of its face, in Ag, Te at 0.7 Å, Ag at 1.4 Å, Te at 2.2 Å", "ScAl₃ ends, before relaxing and in one cell of its face, in ScAl, Al₂ at 1.4 Å, ScAl at 2.9 Å"], "other_endings": ["in the same DFT with AgAlTe₂ ending in Te, Al at 0.6 Å, Te at 1.3 Å, Al at 2.0 Å, which ranks 0.18 J/m² behind: electron barrier 0.98 eV, hole barrier 0.98 eV, dipole −1.13 eV and work of separation 1.15 J/m² (its joined cell's furthest atom, of Al, moved 1.26 Å; less sure, for a rearranged joined cell)", "in the same DFT with ScAl₃ ending in Al₂, ScAl at 1.4 Å, Al₂ at 2.9 Å, which ranks 0.26 J/m² behind: electron barrier 1.07 eV, hole barrier 0.89 eV, dipole −0.38 eV and work of separation 1.08 J/m² (its joined cell's furthest atom, of Ag, moved 2.01 Å; less sure, for a rearranged joined cell and a rearranged bare slab)"], "bonding": "shortest distance across 2.55 Å (Al–Ag, the film's atom first); contacts within 1.17 times their covalent radii and 0.7 Å of both atoms' shortest: Al–Ag 11.6 per nm² at 2.55–2.95 Å, Al–Te 0.8 per nm² at 2.65 Å, Sc–Te 4.6 per nm² at 2.84–3.43 Å, Sc–Ag 8.5 per nm² at 2.87–3.27 Å", "structure": {"cell_A": [[9.507, 6.799, 0.0], [-9.507, 6.799, 0.0], [0.0, 0.0, 46.08]], "symbols": "Te Al Te Al Te Ag Te Ag Te Al Te Al Te Ag Te Ag Te Al Te Al Te Ag Te Ag Te Al Te Al Te Ag Te Ag Te Al Te Al Te Ag Te Ag Te Al Te Al Te Ag Te Ag Te Al Te Al Te Ag Te Ag Te Al Te Al Te Ag Te Ag Te Al Te Al Te Ag Te Ag Te Al Te Al Te Ag Te Ag Te Al Te Al Te Ag Te Ag Te Al Te Al Te Ag Te Ag Al Al Sc Al Al Al Sc Al Al Al Sc Al Al Al Sc Al Al Al Sc Al Al Al Sc Al Al Al Sc Al Al Al Sc Al Al Al Sc Al Al Al Sc Al Al Al Sc Al Al Al Sc Al Al Al Sc Al Al Al Sc Al Al Al Sc Al Al Al Sc Al Al Al Sc Al Al Al Sc Al Al Al Sc Al Al Al Sc Al Al Al Sc Al Al Al Sc Al Al Al Sc Al Al Al Sc Al", "substrate_atoms": 96, "positions_from_the_learned_potential_A": [[-1.51, 7.98, 6.51], [-0.42, 9.89, 7.76], [-4.7, 5.38, 7.46], [3.17, 7.31, 8.38], [1.71, 9.44, 9.11], [-6.19, 4.86, 9.76], [-1.74, 6.78, 10.53], [-0.02, 8.86, 11.21], [-4.75, 4.2, 12.05], [-0.0, 13.01, 12.64], [1.71, 8.28, 13.34], [3.17, 10.35, 14.04], [1.58, 12.36, 14.63], [-0.0, 7.69, 15.45], [-1.71, 9.76, 16.15], [-0.0, 11.83, 16.85], [1.58, 7.16, 17.66], [3.17, 9.17, 18.25], [1.71, 11.24, 18.95], [-6.34, 6.51, 19.65], [-1.58, 8.51, 20.24], [-0.0, 10.64, 21.05], [-4.88, 5.91, 21.75], [3.17, 7.98, 22.45], [1.69, 10.17, 23.13], [-6.27, 5.35, 23.86], [-1.45, 7.28, 24.79], [0.0, 9.45, 24.94], [-4.57, 4.89, 25.79], [-0.6, 7.19, 27.75], [1.35, 9.31, 27.16], [-6.6, 4.95, 27.8], [-7.85, 7.98, 6.51], [2.75, 3.09, 7.76], [-1.53, 12.18, 7.46], [-3.16, 7.31, 8.38], [-4.62, 9.44, 9.11], [6.48, 4.86, 9.76], [-8.07, 6.78, 10.53], [-6.36, 8.86, 11.21], [-1.58, 11.0, 12.05], [3.17, 6.21, 12.64], [-4.62, 8.28, 13.34], [-3.17, 10.35, 14.04], [4.75, 5.56, 14.63], [-6.34, 7.69, 15.45], [1.46, 2.96, 16.15], [3.17, 5.03, 16.85], [-4.75, 7.16, 17.66], [-3.17, 9.17, 18.25], [4.88, 4.44, 18.95], [6.34, 6.51, 19.65], [1.58, 1.72, 20.24], [3.17, 3.84, 21.05], [7.79, 5.91, 21.75], [-3.17, 7.98, 22.45], [-4.71, 10.18, 23.22], [6.29, 5.45, 23.84], [-7.74, 7.42, 24.48], [3.26, 2.64, 25.2], [-1.4, 11.56, 25.66], [-8.81, 6.36, 26.78], [-4.46, 8.69, 26.9], [-2.89, 10.9, 27.88], [4.82, 7.98, 6.51], [-3.58, 3.09, 7.76], [1.63, 5.38, 7.46], [0.0, 0.51, 8.38], [-1.45, 2.64, 9.11], [0.15, 4.86, 9.76], [4.6, 6.78, 10.53], [6.32, 8.86, 11.21], [1.58, 4.2, 12.05], [-3.17, 6.21, 12.64], [-1.46, 1.48, 13.34], [-0.0, 3.55, 14.04], [-1.58, 5.56, 14.63], [6.34, 7.69, 15.45], [4.62, 9.76, 16.15], [-3.17, 5.03, 16.85], [7.92, 7.16, 17.66], [-0.0, 2.37, 18.25], [-1.46, 4.44, 18.95], [-0.0, 6.51, 19.65], [4.75, 8.51, 20.24], [-3.17, 3.84, 21.05], [1.46, 5.91, 21.75], [-0.0, 1.18, 22.45], [-1.58, 3.31, 23.26], [0.05, 5.29, 23.93], [4.66, 7.32, 24.74], [-3.35, 2.68, 25.1], [1.6, 4.55, 26.09], [3.74, 6.44, 27.47], [-1.87, 1.53, 26.93], [0.76, 2.16, 27.79], [-2.32, 11.42, 39.57], [-3.96, 9.08, 39.57], [4.79, 4.58, 38.03], [6.37, 6.85, 38.24], [-3.94, 9.1, 36.63], [-2.33, 11.39, 36.63], [6.37, 6.85, 35.13], [4.78, 4.58, 35.13], [-2.34, 11.38, 33.65], [-3.93, 9.1, 33.65], [4.79, 4.58, 32.22], [6.4, 6.83, 32.17], [-3.93, 9.08, 30.75], [-2.38, 11.39, 30.59], [6.3, 6.94, 29.14], [4.62, 4.76, 29.31], [-5.49, 6.89, 39.57], [2.38, 11.34, 39.57], [-7.89, 6.85, 38.03], [3.2, 2.32, 38.24], [2.4, 11.37, 36.63], [-5.5, 6.86, 36.63], [3.2, 2.32, 35.13], [-7.89, 6.85, 35.13], [-5.52, 6.86, 33.65], [2.39, 11.39, 33.65], [-7.9, 6.85, 32.17], [3.19, 2.31, 32.15], [2.42, 11.36, 30.68], [-5.52, 6.83, 30.68], [-6.21, 9.12, 29.14], [-7.88, 6.84, 29.18], [0.85, 9.16, 39.57], [-0.79, 6.81, 39.57], [-1.55, 9.12, 38.03], [0.03, 11.38, 38.24], [-0.77, 6.84, 36.63], [0.84, 9.13, 36.63], [0.03, 11.38, 35.13], [-1.55, 9.11, 35.13], [0.82, 9.13, 33.64], [-0.77, 6.84, 33.64], [-1.55, 9.12, 32.21], [0.02, 11.39, 32.13], [-0.79, 6.85, 30.61], [0.84, 9.13, 30.72], [0.06, 11.31, 29.04], [-1.59, 9.08, 29.3], [-2.32, 4.62, 39.57], [5.55, 9.08, 39.57], [-4.72, 4.58, 38.03], [-3.13, 6.85, 38.24], [5.57, 9.1, 36.63], [-2.33, 4.6, 36.63], [-3.14, 6.85, 35.13], [-4.72, 4.58, 35.13], [-2.33, 4.59, 33.65], [5.59, 9.1, 33.66], [-4.73, 4.59, 32.27], [-3.14, 6.85, 32.15], [5.57, 9.11, 30.79], [-2.33, 4.66, 30.67], [-3.27, 6.87, 28.97], [-4.62, 4.48, 29.38], [4.02, 6.89, 39.57], [2.38, 4.54, 39.57], [1.62, 6.85, 38.03], [3.2, 9.12, 38.24], [2.4, 4.57, 36.63], [4.0, 6.86, 36.63], [3.2, 9.12, 35.13], [1.62, 6.85, 35.13], [4.0, 6.85, 33.65], [2.4, 4.58, 33.64], [1.6, 6.86, 32.2], [3.19, 9.13, 32.2], [2.37, 4.56, 30.71], [4.02, 6.88, 30.81], [3.28, 9.05, 29.22], [1.7, 6.8, 29.24], [0.85, 2.36, 39.57], [8.72, 6.81, 39.57], [-1.55, 2.32, 38.03], [0.03, 4.58, 38.24], [8.74, 6.84, 36.63], [0.84, 2.33, 36.63], [0.03, 4.58, 35.13], [-1.55, 2.32, 35.13], [0.83, 2.32, 33.65], [8.75, 6.84, 33.64], [-1.53, 2.31, 32.2], [0.02, 4.59, 32.13], [8.74, 6.82, 30.62], [0.84, 2.33, 30.62], [0.06, 4.63, 29.06], [-1.62, 2.45, 29.39]], "relaxed_positions_A": [[-1.51, 7.98, 6.51], [-0.42, 9.89, 7.76], [-4.7, 5.38, 7.46], [3.17, 7.31, 8.38], [1.71, 9.44, 9.11], [-6.19, 4.86, 9.76], [-1.74, 6.78, 10.53], [-0.02, 8.86, 11.21], [-4.75, 4.2, 12.05], [0.0, 13.01, 12.64], [1.71, 8.28, 13.34], [3.17, 10.35, 14.04], [1.58, 12.36, 14.63], [0.0, 7.69, 15.45], [-1.71, 9.76, 16.15], [0.0, 11.83, 16.85], [1.58, 7.16, 17.66], [3.17, 9.17, 18.25], [1.71, 11.24, 18.95], [-6.34, 6.51, 19.65], [-1.58, 8.51, 20.24], [0.0, 10.64, 21.05], [-4.88, 5.91, 21.75], [3.17, 7.98, 22.45], [1.69, 10.16, 23.1], [-6.28, 5.34, 23.86], [-1.45, 7.29, 24.79], [0.0, 9.46, 24.93], [-4.57, 4.88, 25.78], [-0.55, 7.27, 27.79], [1.46, 9.34, 27.07], [-6.61, 4.95, 27.84], [-7.85, 7.98, 6.51], [2.75, 3.09, 7.76], [-1.53, 12.18, 7.46], [-3.16, 7.31, 8.38], [-4.62, 9.44, 9.11], [6.48, 4.86, 9.76], [-8.07, 6.78, 10.53], [-6.36, 8.86, 11.21], [-1.58, 11.0, 12.05], [3.17, 6.21, 12.64], [-4.62, 8.28, 13.34], [-3.17, 10.35, 14.04], [4.75, 5.56, 14.63], [-6.34, 7.69, 15.45], [1.46, 2.96, 16.15], [3.17, 5.03, 16.85], [-4.75, 7.16, 17.66], [-3.17, 9.17, 18.25], [4.88, 4.44, 18.95], [6.34, 6.51, 19.65], [1.58, 1.72, 20.24], [3.17, 3.84, 21.05], [7.79, 5.91, 21.75], [-3.17, 7.98, 22.45], [-4.71, 10.16, 23.2], [6.26, 5.44, 23.84], [-7.76, 7.4, 24.46], [3.26, 2.61, 25.19], [-1.39, 11.58, 25.62], [-8.78, 6.37, 26.82], [-4.47, 8.69, 26.91], [-2.85, 10.95, 27.85], [4.82, 7.98, 6.51], [-3.58, 3.09, 7.76], [1.63, 5.38, 7.46], [0.0, 0.51, 8.38], [-1.45, 2.64, 9.11], [0.15, 4.86, 9.76], [4.6, 6.78, 10.53], [6.32, 8.86, 11.21], [1.58, 4.2, 12.05], [-3.17, 6.21, 12.64], [-1.46, 1.48, 13.34], [0.0, 3.55, 14.04], [-1.58, 5.56, 14.63], [6.34, 7.69, 15.45], [4.62, 9.76, 16.15], [-3.17, 5.03, 16.85], [7.92, 7.16, 17.66], [0.0, 2.37, 18.25], [-1.46, 4.44, 18.95], [0.0, 6.51, 19.65], [4.75, 8.51, 20.24], [-3.17, 3.84, 21.05], [1.46, 5.91, 21.75], [0.0, 1.18, 22.45], [-1.59, 3.31, 23.25], [0.04, 5.28, 23.94], [4.63, 7.31, 24.74], [-3.36, 2.67, 25.11], [1.61, 4.54, 26.06], [3.78, 6.31, 27.55], [-1.87, 1.5, 26.94], [0.78, 2.21, 27.8], [-2.3, 11.42, 39.64], [-3.94, 9.08, 39.64], [4.8, 4.58, 38.1], [6.39, 6.85, 38.31], [-3.93, 9.1, 36.7], [-2.32, 11.4, 36.7], [6.38, 6.85, 35.2], [4.8, 4.58, 35.2], [-2.32, 11.4, 33.71], [-3.92, 9.11, 33.7], [4.8, 4.59, 32.27], [6.41, 6.84, 32.23], [-3.91, 9.09, 30.8], [-2.34, 11.38, 30.68], [6.33, 6.92, 29.2], [4.7, 4.69, 29.4], [-5.47, 6.89, 39.64], [2.4, 11.34, 39.64], [-7.87, 6.85, 38.1], [3.22, 2.32, 38.31], [2.41, 11.37, 36.7], [-5.49, 6.86, 36.7], [3.22, 2.32, 35.2], [-7.88, 6.85, 35.2], [-5.51, 6.87, 33.7], [2.4, 11.39, 33.71], [-7.88, 6.85, 32.21], [3.21, 2.32, 32.21], [2.43, 11.37, 30.73], [-5.49, 6.82, 30.73], [-6.18, 9.09, 29.17], [-7.88, 6.82, 29.26], [0.87, 9.16, 39.64], [-0.77, 6.81, 39.64], [-1.54, 9.12, 38.1], [0.05, 11.38, 38.31], [-0.76, 6.84, 36.7], [0.85, 9.13, 36.7], [0.05, 11.38, 35.2], [-1.54, 9.12, 35.2], [0.84, 9.13, 33.7], [-0.75, 6.84, 33.7], [-1.54, 9.12, 32.29], [0.04, 11.39, 32.2], [-0.77, 6.87, 30.67], [0.84, 9.13, 30.77], [0.09, 11.28, 29.06], [-1.63, 9.12, 29.38], [-2.3, 4.62, 39.64], [5.56, 9.08, 39.64], [-4.71, 4.58, 38.1], [-3.12, 6.85, 38.31], [5.58, 9.1, 36.7], [-2.32, 4.6, 36.7], [-3.12, 6.85, 35.2], [-4.71, 4.58, 35.2], [-2.32, 4.59, 33.71], [5.6, 9.11, 33.71], [-4.71, 4.58, 32.32], [-3.12, 6.85, 32.22], [5.58, 9.12, 30.8], [-2.34, 4.66, 30.71], [-3.26, 6.89, 29.03], [-4.63, 4.51, 29.43], [4.04, 6.89, 39.64], [2.4, 4.54, 39.64], [1.63, 6.85, 38.1], [3.22, 9.12, 38.31], [2.41, 4.57, 36.7], [4.02, 6.86, 36.7], [3.22, 9.12, 35.2], [1.63, 6.85, 35.2], [4.01, 6.86, 33.71], [2.41, 4.57, 33.69], [1.62, 6.85, 32.25], [3.2, 9.12, 32.25], [2.4, 4.56, 30.74], [4.02, 6.88, 30.84], [3.25, 9.07, 29.24], [1.71, 6.8, 29.32], [0.87, 2.36, 39.64], [8.73, 6.81, 39.64], [-1.54, 2.32, 38.1], [0.05, 4.58, 38.31], [8.75, 6.84, 36.7], [0.85, 2.33, 36.7], [0.05, 4.58, 35.2], [-1.54, 2.32, 35.2], [0.84, 2.32, 33.7], [8.77, 6.84, 33.69], [-1.53, 2.32, 32.23], [0.04, 4.59, 32.17], [8.76, 6.82, 30.66], [0.85, 2.33, 30.64], [0.06, 4.65, 29.11], [-1.61, 2.44, 29.41]], "largest_force_eV_per_A": 0.026}, "notes_on_the_results": {"warnings": ["The joined cell has rearranged, moving an atom of Ag in AgAlTe₂ by 2.9 Å, and another search could end elsewhere.", "Alone, the slab of AgAlTe₂ has rearranged, moving an atom of Ag by 1.3 Å. Its bare levels are that slab's, and the work is measured against it."]}, "run_times": ["structure search with the learned potential PET-MAD and D3 (192 atoms): 570 s on 16 vCPUs (AMD EPYC).", "r²SCAN+rVV10 potentials and edges of a bulk crystal in our DFT code (8 atoms): 5 s on 16 vCPUs (AMD EPYC).", "HSE06 band edges of a bulk crystal in our DFT code (8 atoms): 17 s on 16 vCPUs (AMD EPYC).", "r²SCAN+rVV10 relaxation of a slab in our DFT code, 7 runs (96 to 192 atoms): 40 to 1,066 s each on 16 vCPUs (AMD EPYC, Intel Xeon).", "r²SCAN+rVV10 single point of a slab in our DFT code, 3 runs (192 atoms): 295 to 346 s each on 60 vCPUs (AMD EPYC).", "r²SCAN+rVV10 single point of a slab in our DFT code, 4 runs (96 atoms): 78 to 718 s each on 16 vCPUs (AMD EPYC, Intel Xeon)."]}